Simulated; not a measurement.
{"series": "Adsorption of Zr(NEtMe)4 on layered materials", "what_changes": "the material", "about": "These values are gathered from the members' own records, and the series may have further members that aren't given here. A pair of members is compared in the methods that have both. The methods disagree on it if two put it in opposite orders, each by more than any stated margin, and it's otherwise too close to tell if one is within that margin. Signs are counted likewise. A percentage is null where the mean size is within the margin. Agreement between methods doesn't show that they're right.", "quantities": [{"quantity": "adsorption energy, in eV", "methods_and_checks": ["Plane-wave PAW DFT, with one adsorbate in a periodic slab's cell. A learned potential proposed the poses, r²SCAN+rVV10 relaxed the best, and the other functionals took its lowest structure, which they relaxed again on metals and left as it was elsewhere, so another form may be lower in them. Each value is for the lowest structure found in which the adsorbate stays whole, counted from the clean slab and the free adsorbate, and is negative for binding. A member that reacted in every start, or in effect in its lowest structure, is missing. Reactions weren't searched for and no barrier was calculated, so a member with no remark on a lower product may be only metastable too. Members can also differ in their cell, as each one's coverage shows, and unlike surfaces in their slab's thickness and in how fully they're ended."], "members": [{"member": "a free sheet of graphene", "note": "0.8 per nm²; no bond to the surface; its class is unchecked against measurements. ", "r²SCAN+rVV10": -0.78, "rev-vdW-DF2": -0.74, "RPBE-D3": -0.79}, {"member": "a free monolayer of h-BN", "note": "0.7 per nm²; no bond to the surface; its class is unchecked against measurements. ", "r²SCAN+rVV10": -0.79, "rev-vdW-DF2": -0.76, "RPBE-D3": -0.8, "HSE06-D3": -0.89, "ωB97M-V": -0.97}, {"member": "a free monolayer of MoS₂", "note": "0.7 per nm²; no bond to the surface; its class is unchecked against measurements. ", "r²SCAN+rVV10": -0.9, "rev-vdW-DF2": -0.86, "RPBE-D3": -1.02, "HSE06-D3": -1.32, "ωB97M-V": -1.1}, {"member": "a free monolayer of WS₂", "note": "0.7 per nm²; no bond to the surface; its class is unchecked against measurements. ", "r²SCAN+rVV10": -0.87, "rev-vdW-DF2": -0.83, "RPBE-D3": -1.01, "HSE06-D3": -1.29, "ωB97M-V": -1.04}, {"member": "a free monolayer of WSe₂", "note": "0.7 per nm²; no bond to the surface; its class is unchecked against measurements. ", "r²SCAN+rVV10": -0.87, "rev-vdW-DF2": -0.81, "RPBE-D3": -1.06, "HSE06-D3": -1.38, "ωB97M-V": -1.05}], "agreement": {"margin": 0.05, "all methods": {"on_each_member's_sign": {"agree": 5, "disagree": 0}, "on_each_pair's_order": {"agree": 5, "disagree": 0, "too_close_to_tell": 5}}, "rev-vdW-DF2 against r²SCAN+rVV10": {"on_each_member's_sign": {"agree": 5, "disagree": 0}, "on_each_pair's_order": {"agree": 5, "disagree": 0, "too_close_to_tell": 5}, "mean_difference": 0.042, "mean_absolute_difference_as_percent_of_the_mean_size": 5.0, "mean_absolute_difference_in_changes_between_members_as_percent_of_their_mean_size": 18.7}, "RPBE-D3 against r²SCAN+rVV10": {"on_each_member's_sign": {"agree": 5, "disagree": 0}, "on_each_pair's_order": {"agree": 6, "disagree": 0, "too_close_to_tell": 4}, "mean_difference": -0.094, "mean_absolute_difference_as_percent_of_the_mean_size": 11.2, "mean_absolute_difference_in_changes_between_members_as_percent_of_their_mean_size": 153.1}, "HSE06-D3 against r²SCAN+rVV10": {"on_each_member's_sign": {"agree": 4, "disagree": 0}, "on_each_pair's_order": {"agree": 3, "disagree": 0, "too_close_to_tell": 3}, "mean_difference": -0.362, "mean_absolute_difference_as_percent_of_the_mean_size": 42.3, "mean_absolute_difference_in_changes_between_members_as_percent_of_their_mean_size": 372.7}, "ωB97M-V against r²SCAN+rVV10": {"on_each_member's_sign": {"agree": 4, "disagree": 0}, "on_each_pair's_order": {"agree": 3, "disagree": 0, "too_close_to_tell": 3}, "mean_difference": -0.183, "mean_absolute_difference_as_percent_of_the_mean_size": 21.3, "mean_absolute_difference_in_changes_between_members_as_percent_of_their_mean_size": 27.3}}}]}